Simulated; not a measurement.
{"formula": "La7Pt16", "space_group": "I-42m", "property": "orbital make-up of the electronic states", "method": {"name": "r²SCAN, with Löwdin's projections of the states", "program": "our DFT code", "known_error": "In our tests on 61 crystals, our DFT code and VASP agreed within 0.05 eV on a centre and 1 point on a share nine times in ten, but another choice of orbitals often changes a share by 10 to 60% of itself, and typically moves a centre by 0.1 eV, or by 0.3 for an early metal's d and 0.7 for a metal's p."}, "notes": ["Our DFT code projects the states on free atoms' orbitals, made orthogonal by Löwdin's method, and our own script averages over energy, so counts and shares are approximate.", "A shell's centre is the mean energy of the middle 80% of its filled states, over all its element's atoms, and its marks are the means around their 10% and 90% points. Its count includes its share of the bonds, so a formally empty shell has one too.", "Energies are from the Fermi level, and states are counted down to −12 eV, or −17 for La 5d. A shell may have gaps between its marks, so its centre is a mean and needn't be a level. Weight in a distant band can pull a mark far out, and the centre too.", "Densities of states are of both spins, and are converged to about 5%, except beside narrow peaks and in dips. Those at the Fermi level are averaged over about 0.1 eV, so beside a steep edge they take in its tail.", "The rest of the states lies in shells that aren't named, such as most elements' outer s, or in no orbital, as between the atoms. Most metals' empty p shells aren't projected on, so their neighbours' counts and shares take in part of that weight.", "The d shell of La is wide enough to take in part of the neighbours' states, so its weight in the filled states and at the Fermi level can be too high.", "The f shell of La is empty in the free atom, so its count is mixed in from other states, and its weight in the filled states and at the Fermi level depends much on the projection.", "These states are calculated without spin–orbit coupling, which would split Pt 5d."], "values": {"filled_shells": {"La 5d": {"electrons_per_atom": 2.1, "centre_eV": -3.37, "lower_mark_eV": -5.9, "upper_mark_eV": -0.4}, "La 4f": {"electrons_per_atom": 0.2, "centre_eV": -2.68, "lower_mark_eV": -4.9, "upper_mark_eV": -0.4}, "Pt 5d": {"electrons_per_atom": 8.9, "centre_eV": -3.47, "lower_mark_eV": -5.4, "upper_mark_eV": -1.5}}, "states_at_the_fermi_level_per_eV_per_atom": 0.62, "mean_states_per_eV_per_atom_in_ranges_from_the_fermi_level": {"−1.5 to 0 eV": 0.51, "−0.3 to 0 eV": 0.59, "0 to 0.3 eV": 0.44, "0 to 1.5 eV": 0.57}, "shares_at_the_fermi_level_percent": {"Pt 5d": 40, "La 5d": 27, "La 4f": 3, "the rest": 29}, "states_at_the_fermi_level_per_eV_per_atom_of_its_element": {"La 5d": 0.55, "La 4f": 0.07, "Pt 5d": 0.36}}, "structure": {"cell": {"a": 7.813, "c": 15.566}, "sites": [["La", "2a", 0, 0, 0], ["La", "4d", 0, 0.5, 0.25], ["La", "8i", 0.2077, 0.2077, 0.3936], ["Pt", "8i", 0.1207, 0.1207, 0.1862], ["Pt", "8i", 0.133, 0.133, 0.6944], ["Pt", "16j", 0.1193, 0.3699, 0.0649]], "relaxed_in": "r²SCAN", "starting_structure": "a guess, made by putting other elements into another crystal's structure, and relaxing or resizing it with learned potentials"}, "ground_state": {"method": "r²SCAN", "program": "our DFT code", "energy_above_hull_meV_per_atom": 0, "magnetic_order": "none"}, "notes_on_the_results": {"notes": ["Within 1.5 eV of the Fermi level the density of states, per eV and atom and averaged over about 0.1 eV, is highest (1.05) at the upper end of that range. Within 1.5 eV of the Fermi level it is lowest (0.28) at +0.30 eV."]}, "run_times": {"this_property": ["Our DFT code, r²SCAN single point with density of states (23 atoms, 5×5×5 k-mesh, 10×10×10 k-mesh for the density of states): 6.6 min on 16 vCPUs (Intel Xeon)."]}}